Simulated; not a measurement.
{"material": "amorphous Si₇₉Y₈Sr₇Al₆ oxide", "family": "silicate, aluminate and oxynitride glasses", "design": {"Al": 6, "Mg": 0, "Sr": 7, "La": 0, "Y": 8, "Sc": 0, "Ta": 0, "Ti": 0, "nitrogen": 0}, "nominal_atomic_percent": {"Si": 27.62, "Y": 2.8, "Sr": 2.45, "Al": 2.1, "O": 65.03}, "method": "One small cell of this glass, which a learned potential quenched from the melt. r²SCAN in the DFT code relaxed the atoms without spin, in a cell whose volume the potential had set, and HSE06 was run on the result. A gap lies between a cell's highest filled and lowest empty levels at Γ, so tail and defect states count. The formation energy is from the elements' crystals and O₂ and N₂ molecules, with no correction. The quench is many orders of magnitude faster than any real melt's, and the glass has no hydrogen or pores, so a deposited film may be denser or lighter. This composition may crystallise or unmix when it is really melted.", "check_against_measurements": "None of these values has been checked against measurements.", "atoms_in_the_cell": {"Al": 1, "O": 52, "Si": 22, "Sr": 2, "Y": 3}, "shows_crystalline_order": false, "formation_energy_ev_per_atom": -3.033, "r2scan_gap_ev": 4.786, "hse06_gap_ev": 5.863, "relaxation": {"converged": true, "steps": 8, "energy_change_ev": -0.123, "largest_force_left_ev_per_angstrom": 0.066}, "structure_from_the_learned_potential": {"cubic_cell_side_angstrom": 10.605, "positions_angstrom": {"Al": [[3.129, 6.731, 10.232]], "O": [[9.317, 5.16, 9.425], [9.286, 8.305, 9.474], [2.511, 7.987, 5.57], [9.129, 0.938, 3.91], [0.426, 2.094, 7.119], [6.791, 4.475, 8.942], [8.931, 0.769, 6.611], [7.607, 6.814, 5.495], [1.525, 3.958, 5.72], [5.277, 2.889, 0.687], [0.674, 9.338, 4.338], [5.288, 9.812, 2.038], [7.978, 3.341, 0.327], [0.424, 8.885, 6.923], [3.162, 6.258, 1.318], [6.904, 1.03, 1.037], [1.279, 6.574, 9.871], [6.064, 4.751, 5.371], [0.779, 5.028, 7.909], [10.213, 2.808, 2.163], [0.664, 4.032, 10.533], [6.01, 6.487, 7.558], [7.002, 6.843, 9.991], [4.173, 1.448, 2.766], [7.134, 9.292, 0.11], [4.228, 1.773, 5.988], [4.943, 7.125, 5.324], [3.112, 5.714, 6.638], [8.645, 7.637, 1.323], [2.671, 2.377, 0.734], [1.545, 4.487, 2.488], [3.027, 6.01, 3.968], [0.889, 1.851, 4.32], [3.251, 8.362, 9.498], [0.417, 0.239, 2.224], [9.612, 7.047, 3.722], [4.921, 10.453, 10.086], [0.589, 8.183, 1.907], [2.29, 10.557, 6.019], [9.483, 3.075, 5.338], [6.87, 3.213, 2.746], [7.011, 1.92, 5.234], [8.783, 2.714, 8.476], [10.366, 0.607, 9.044], [3.968, 3.958, 2.633], [4.486, 10.186, 4.631], [4.528, 5.893, 9.623], [9.997, 5.521, 1.664], [4.358, 10.039, 7.486], [2.778, 3.462, 8.147], [2.411, 0.057, 9.175], [2.736, 9.695, 2.669]], "Si": [[1.131, 9.475, 2.766], [1.496, 9.192, 5.769], [6.81, 2.651, 1.248], [10.464, 1.479, 3.102], [3.813, 9.844, 9.044], [6.022, 5.927, 9.063], [8.055, 7.995, 10.445], [2.15, 4.521, 7.146], [9.687, 1.489, 7.902], [8.533, 1.672, 5.264], [6.048, 10.308, 0.664], [4.162, 10.405, 3.048], [3.91, 0.223, 6.081], [3.963, 2.643, 1.596], [9.909, 7.124, 2.17], [2.956, 5.28, 2.549], [8.218, 3.93, 9.432], [0.501, 2.745, 5.616], [0.342, 5.3, 9.441], [6.189, 6.266, 5.972], [0.296, 4.17, 1.555], [3.408, 6.687, 5.37]], "Sr": [[8.983, 8.668, 5.399], [8.257, 4.963, 3.986]], "Y": [[0.627, 9.051, 9.085], [5.303, 2.924, 4.543], [1.791, 2.104, 9.408]]}}, "structure_relaxed_by_dft": {"cubic_cell_side_angstrom": 10.605, "positions_angstrom": {"Al": [[3.153, 6.722, 10.224]], "O": [[9.327, 5.153, 9.473], [9.276, 8.303, 9.476], [2.378, 7.924, 5.484], [9.098, 1.023, 3.881], [0.477, 2.104, 7.118], [6.81, 4.456, 8.906], [8.96, 0.806, 6.576], [7.523, 6.878, 5.451], [1.573, 3.955, 5.721], [5.277, 2.838, 0.664], [0.604, 9.402, 4.34], [5.254, 9.777, 2.034], [7.954, 3.302, 0.309], [0.37, 8.898, 6.905], [3.14, 6.258, 1.32], [6.902, 0.986, 1.069], [1.274, 6.586, 9.846], [5.982, 4.824, 5.342], [0.772, 4.968, 7.931], [10.235, 2.833, 2.141], [0.717, 4.044, 10.542], [6.025, 6.503, 7.571], [7.027, 6.797, 9.99], [4.211, 1.442, 2.786], [7.109, 9.237, 0.14], [4.186, 1.754, 5.974], [4.88, 7.215, 5.405], [3.093, 5.731, 6.678], [8.661, 7.597, 1.324], [2.676, 2.315, 0.762], [1.592, 4.45, 2.519], [3.114, 5.933, 3.988], [0.898, 1.872, 4.305], [3.262, 8.343, 9.47], [0.39, 0.265, 2.212], [9.606, 7.059, 3.735], [4.911, 10.43, 10.089], [0.588, 8.214, 1.935], [2.304, 10.505, 6.022], [9.515, 3.118, 5.344], [6.878, 3.188, 2.746], [7.013, 1.985, 5.284], [8.847, 2.739, 8.468], [10.375, 0.605, 9.018], [4.02, 3.949, 2.597], [4.504, 10.158, 4.633], [4.541, 5.852, 9.634], [10.075, 5.539, 1.69], [4.381, 10.022, 7.475], [2.827, 3.458, 8.147], [2.415, 0.042, 9.135], [2.707, 9.746, 2.707]], "Si": [[1.11, 9.512, 2.783], [1.447, 9.185, 5.745], [6.799, 2.613, 1.25], [10.458, 1.515, 3.092], [3.818, 9.827, 9.029], [6.034, 5.901, 9.059], [8.052, 7.96, 10.457], [2.158, 4.506, 7.167], [9.719, 1.502, 7.874], [8.536, 1.743, 5.258], [6.036, 10.277, 0.667], [4.168, 10.401, 3.061], [3.918, 0.201, 6.075], [3.976, 2.614, 1.596], [9.931, 7.13, 2.193], [3.0, 5.255, 2.544], [8.227, 3.917, 9.436], [0.528, 2.763, 5.615], [0.347, 5.299, 9.453], [6.129, 6.318, 5.975], [0.358, 4.184, 1.559], [3.375, 6.682, 5.388]], "Sr": [[8.911, 8.686, 5.394], [8.18, 5.04, 3.984]], "Y": [[0.607, 9.064, 9.065], [5.287, 2.951, 4.551], [1.826, 2.091, 9.407]]}}, "run_times": ["a learned potential's quench at 7 K/ps in LAMMPS, 4 melts to a run, 4 runs (398 to 401 atoms): 3,019 to 4,697 s each on 4 vCPUs (AMD EPYC, Intel Xeon).", "a learned potential's quench of 6 small cells in LAMMPS (80 atoms): 250 s on 4 vCPUs (AMD EPYC).", "r²SCAN relaxation, 6 runs (80 atoms): 31 to 130 s each on 16 vCPUs (AMD EPYC, Intel Xeon).", "r²SCAN single point, 6 runs (80 atoms): 6 to 15 s each on 16 vCPUs (AMD EPYC, Intel Xeon).", "HSE06 single point, 6 runs (80 atoms): 18 to 25 s each on 16 vCPUs (AMD EPYC, Intel Xeon)."]}